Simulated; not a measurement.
{"property": "local vibrational modes of a defect", "host": "bixbyite Y₂O₃", "formula": "Y2O3", "defect": "F on a site of O paired with Si on a site of Y", "symbol": "F_O–Si_Y", "charge": "-2", "space_group_of_the_host": "Ia-3", "series": ["Local modes of Si on a site of Y paired with another defect, in bixbyite Y₂O₃", "Local modes of F_O–Si_Y in bixbyite Y₂O₃, by charge", "Local modes of F_O–Si_Y(-2) across hosts"], "method": "Every value is calculated by DFT, and not measured, in the plane-wave PAW program VASP 6.6.1, and is in the meta-GGA r²SCAN unless it's under another method's name. The cell has 80 sites, on the lattice of r²SCAN in our DFT code, with one mean-value k-point, a cutoff of 500 eV and the PAW files F_GW_new, O_GW_new, Si and Y_sv. Its charge has a uniform background, and its forces no correction for that. Each run began with a rough one in PBEsol, from neutral atoms, whose mismatch in charge can set off a BRMIX warning there. The form and spin that it starts from were the lowest at this charge in HSE06, in a search of many sites, shapes and spins in our DFT code, on an earlier build, in which this charge is stable for some Fermi levels. That leaves out states whose carrier spreads into the host's bands. Such a search misses a lower form in about 4% of cases. r²SCAN relaxed that start, and moved each light atom (Si#2 and F#1) by ±0.02 Å along three axes. The other force constants began as the perfect supercell's in r²SCAN, with guessed springs for new bonds. Those that a local mode needs were then calculated, by further moves along it, until at least 95% of it lay along calculated moves. That analysis is by our own code. To compare methods, the screened hybrid HSE06 and the GGAs PBEsol and RPBE were each set to relax the defect in that cell, and to move it there along the highest of those modes, up to three (only the highest of a degenerate set), allowing for a small change in their shape. All keep that one lattice. Each method's own would change its values. There is no dispersion term, spin–orbit coupling, temperature or zero-point expansion of the lattice.", "lab_check": "For modes of heavier atoms, r²SCAN passed a check against 45 measured lines in semiconductors, with none in an oxide. It found no mode for one. Its harmonic values of the rest were 2.0% off on average and 9% at worst, and its changes between defects in one host were 8% off, with the right sign in 269 of the 270 that were over 3%. HSE06 was about 2% off, and PBEsol and RPBE 3 to 4% too low. Over both H and heavier atoms, 45 isotope shifts were 4.6% off. Most of the measured lines were read in abstracts, reviews and tables, and no mode in a gap of the host's bands was among them.", "known_error": "In 95 defects in oxides, nitrides and other crystals with wide gaps, a cell of about twice this size changed local modes by 0.5% on average and 2.6% at most, but for one that relaxed otherwise. A 2×2×2 k-mesh changed those of about 120 defects by 0.2% on average and 3% at most. Harder PAW files at 950 eV changed 115 defects' modes by 0.5% on average and 7% at most. Moving every atom changed three defects' by at most 0.2%. A mode near a band's edge can count as local in one cell and not in another, and one can be missed if it's weakly localised, above all in a gap, or if it lies mostly on a displaced neighbour. Under 1,000 cm⁻¹ HSE06's values, which come from its forces, are now and then rough. ", "definitions": "A local mode here lies outside the perfect crystal's phonon bands (over 1% above their top, or in a gap and 2.5% clear of them), and has at least 30% of its kinetic energy on the light atoms and their neighbours. The defect's other atoms may have modes of their own, which are given apart, and only where they were calculated and lie over 2% above the bands. The point group is that of the atoms within about 3 Å of the defect, to 0.05 Å. Modes that it makes degenerate are given as one, at their mean, since the cell's shape and its k-points can split them, and can lower the point group too. Wavenumbers are harmonic unless they're called anharmonic, and are for each element's commonest isotope. Whether a mode shows in infrared absorption or Raman scattering isn't calculated. A light atom's force constants and own wavenumbers are with every other atom held, along its three principal axes, and aren't lines of a spectrum. Its quartiles are those of the wavenumbers among which its kinetic energy along that axis is shared once all atoms move. Inside the host's bands these are rough, since they rest mostly on the perfect crystal's force constants, and are no sharp lines. A small v is a vacancy.", "notes": ["In the search r²SCAN preferred a somewhat different structure, so in r²SCAN this one may be metastable."], "structure_in_r²SCAN": {"shape": "One F lies between the sites, with 3 Y at 2.20 to 2.39 Å and 4 O at 2.68 to 2.76 Å. One Si lies between the sites, with 2 O at 1.77 to 1.78 Å. A 6-fold site of Y is empty, 3.26 Å from the F and 1.07 Å from the Si. A 4-fold site of O is empty, 1.01 Å from the F and 2.13 Å from the Si. The two empty sites are 2.27 Å apart. Those two atoms are 3.10 Å apart.", "point_group": "C1", "atoms_Å": {"F#1": "0.000 0.000 0.000", "Si#2": "2.110 -1.231 -1.908", "O#3": "2.877 -0.890 -3.462", "O#4": "2.876 -2.739 -1.345", "Y#5": "-1.034 -1.920 0.250", "Y#6": "1.836 1.205 0.233", "Y#7": "-0.925 0.800 -2.056", "O#8": "0.075 2.081 1.686", "O#9": "-2.080 -0.347 1.702", "O#10": "-2.308 -0.790 -1.240", "O#11": "-0.176 -0.023 -3.903", "O#12": "0.321 -3.343 -4.250"}, "largest_force_left_eV/Å": 0.01}, "electrons_in_r²SCAN": {"net_spin_μB": 0, "least_gap_within_one_spin_at_the_k_point_eV": 1.28, "energies_of_other_net_spins_above_it_unrelaxed_eV": {"2 μB": 1.14}}, "top_of_the_host's_phonon_bands_in_r²SCAN": "619 cm⁻¹, from the force constants of a perfect cell of 160 sites. Those lack the long-range field of the longest longitudinal optical waves, which may lie higher, or in a gap. Without that field a gap among the optical bands can also close, and a mode in it then isn't listed.", "local_modes": [{"r²SCAN_wavenumber_cm⁻¹": 667, "degeneracy": 1, "lies": "8% above the host's phonon bands", "motion": "It mainly stretches O#3–Si#2.", "shares_of_its_kinetic_energy": {"O#3": 0.5, "Si#2": 0.18, "O#11": 0.06}, "moves_for_a_longest_of_1": {"Si#2": "-0.19 -0.05 0.41", "O#3": "0.39 0.03 -0.92", "O#4": "0.04 -0.01 -0.06", "O#8": "-0.01 -0.02 0.07", "O#9": "0.01 0.00 0.08", "O#10": "-0.08 -0.05 -0.04", "O#11": "0.17 -0.08 -0.30", "O#12": "-0.05 0.11 -0.04"}, "changes_of_bonds_with_those_moves": {"Si#2–O#3": 1.43, "F#1–O#10": 0.1}, "isotopes_in_r²SCAN": [{"change": "³⁰Si in place of ²⁸Si at Si#2", "wavenumber_cm⁻¹": 663, "shift_cm⁻¹": -3.8}, {"change": "¹⁸O in place of ¹⁶O at O#3", "no_value": "It then mixes with other modes, or no longer counts as local."}], "by_method_cm⁻¹": {"r²SCAN": 667, "HSE06": 671, "PBEsol": 636, "RPBE": 651}, "methods'_range_as_%_of_their_mean": 5.3}, {"r²SCAN_wavenumber_cm⁻¹": 635, "degeneracy": 1, "lies": "3% above the host's phonon bands, but so near them that the longest longitudinal optical waves, which the cell lacks, may reach it", "motion": "It mainly stretches O#4–Si#2.", "shares_of_its_kinetic_energy": {"O#4": 0.38, "O#12": 0.13, "Si#2": 0.13, "O#11": 0.03}, "moves_for_a_longest_of_1": {"Si#2": "-0.17 0.38 -0.12", "O#3": "0.01 -0.06 0.04", "O#4": "0.38 -0.91 0.16", "O#8": "-0.05 -0.04 0.03", "O#9": "-0.01 -0.03 0.06", "O#10": "-0.07 -0.07 -0.01", "O#11": "-0.01 -0.18 -0.21", "O#12": "-0.40 0.43 0.06"}, "changes_of_bonds_with_those_moves": {"Si#2–O#3": -0.15, "Si#2–O#4": 1.42}, "isotopes_in_r²SCAN": [{"change": "³⁰Si in place of ²⁸Si at Si#2", "wavenumber_cm⁻¹": 633, "shift_cm⁻¹": -2.8}, {"change": "¹⁸O in place of ¹⁶O at O#4", "no_value": "It then mixes with other modes, or no longer counts as local."}], "by_method_cm⁻¹": {"r²SCAN": 635, "HSE06": 637, "PBEsol": 608, "RPBE": 617}, "methods'_range_as_%_of_their_mean": 4.8}], "modes_above_the_bands_on_the_defect's_other_atoms": [{"r²SCAN_wavenumber_cm⁻¹": 648, "atom_with_the_largest_share": "O (41%), 3.6 Å from the nearest light atom, with Y at 2.13 Å, Y at 2.15 Å and Y at 2.23 Å"}], "light_atoms_in_r²SCAN": [{"atom": "Si#2", "neighbours_Å": {"O#3": 1.766, "O#4": 1.782}, "angle_between_them_°": 105, "principal_axes": [{"axis": "-0.29 -0.34 0.89", "force_constant_eV/Å²": 18.2, "own_wavenumber_cm⁻¹": 421, "quartiles_cm⁻¹": [270, 310, 550]}, {"axis": "-0.60 0.80 0.11", "force_constant_eV/Å²": 15.6, "own_wavenumber_cm⁻¹": 389, "quartiles_cm⁻¹": [230, 290, 500]}, {"axis": "0.75 0.50 0.43", "force_constant_eV/Å²": 5.58, "own_wavenumber_cm⁻¹": 233, "quartiles_cm⁻¹": [180, 230, 250]}]}, {"atom": "F#1", "neighbours_Å": {"Y#5": 2.195, "Y#6": 2.208, "Y#7": 2.392, "O#8": 2.679, "O#9": 2.71, "O#10": 2.736}, "principal_axes": [{"axis": "-0.68 -0.73 -0.01", "force_constant_eV/Å²": 15.5, "own_wavenumber_cm⁻¹": 471, "quartiles_cm⁻¹": [440, 470, 550]}, {"axis": "-0.08 0.06 1.00", "force_constant_eV/Å²": 4.11, "own_wavenumber_cm⁻¹": 242, "quartiles_cm⁻¹": [190, 220, 240]}, {"axis": "-0.73 0.68 -0.10", "force_constant_eV/Å²": 3.38, "own_wavenumber_cm⁻¹": 220, "quartiles_cm⁻¹": [160, 200, 230]}]}], "bonds_by_method_Å": {"mean from Si#2 to O#3 and O#4": {"r²SCAN": 1.774, "HSE06": 1.776, "PBEsol": 1.791, "RPBE": 1.792}, "mean from F#1 to Y#5 and Y#6": {"r²SCAN": 2.202, "HSE06": 2.2, "PBEsol": 2.203, "RPBE": 2.202}}, "host_crystal": {"primitive_cell_Å": ["5.3045 5.3045 5.3045", "5.3045 -5.3045 -5.3045", "-5.3045 5.3045 -5.3045"], "supercell_matrices": {"80 sites": [[1, 0, 1], [0, 1, 1], [-1, -1, 0]]}}, "run_times": ["r²SCAN relaxation, force constants and local modes, in VASP, in the small cell (80 atoms): 4,075 s on 16 vCPUs (AMD EPYC).", "HSE06 relaxation and displacements, in VASP, in the small cell (80 atoms): 3,296 s on 32 vCPUs (AMD EPYC).", "PBEsol relaxation and displacements, in VASP, in the small cell (80 atoms): 666 s on 16 vCPUs (Intel Xeon).", "RPBE relaxation and displacements, in VASP, in the small cell (80 atoms): 750 s on 16 vCPUs (Intel Xeon).", "r²SCAN single point at another spin, in VASP, in the small cell (80 atoms): 291 s on 16 vCPUs (AMD EPYC)."]}